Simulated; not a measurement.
{"formula": "Zn4(P2Se6)3", "space_group": "C2/m", "property": "band gap", "method": {"name": "HSE06, without phonons or spin–orbit coupling, but for the values that name the coupling", "program": "dft", "known_error": "In our tests on 150 semiconductors to which it gave 1 to 4 eV, HSE06 missed the measured gap by 0.3 eV on average, and was up to about 1 eV too narrow in ionic ones."}, "notes": ["HSE06's band edges were sought on its k-mesh, at points where the ground state's bands lie at or near their edges, and where its own levels pointed to a narrower gap. So a place that symmetry doesn't fix is usually taken from those bands, and is only rough.", "Coordinates of k are in the reciprocal axes of the conventional cell."], "structure": {"cell": {"a": 19.1, "b": 11.138, "c": 6.776, "beta": 95.94}, "sites": [["Zn", "8j", 0.1258, 0.174, 0.1812], ["P", "4i", 0.0235, 0, 0.8544], ["P", "4i", 0.2794, 0, 0.1279], ["P", "4i", 0.3754, 0, 0.7873], ["Se", "4i", 0.0751, 0, 0.352], ["Se", "4i", 0.2553, 0, 0.7879], ["Se", "4i", 0.3983, 0, 0.1258], ["Se", "8j", 0.0817, 0.1665, 0.8301], ["Se", "8j", 0.0809, 0.3469, 0.3526], ["Se", "8j", 0.2525, 0.1676, 0.266]], "relaxed_in": "r²SCAN+rVV10", "starting_structure": "a guess, made by putting other elements into another crystal's structure, and relaxing or resizing it with learned potentials"}, "values": {"band_gap_eV": 1.74, "gap_type": "indirect", "valence_top_at": "zone-boundary point k = (1, 0, 0)", "conduction_bottom_at": "Γ", "least_direct_gap_eV": 1.82, "least_direct_gap_at": "near k = (0.22, 0, 0.04)", "band_gap_with_spin_orbit_eV": 1.73}, "ground_state": {"method": "r²SCAN+rVV10", "program": "dft", "energy_above_hull_meV_per_atom": 9, "band_gap_eV": 1.1, "magnetic_order": "none"}, "notes_on_the_results": {"notes": ["The gap with spin–orbit coupling is HSE06's, less the 0.01 eV that the coupling takes from the gap in r²SCAN on this structure."]}, "run_times": {"this_property": ["HSE06 single point with band energies (28 atoms, 12 k-points, bands at 4 k-points): 58 s on 32 vCPUs (Intel Xeon).", "r²SCAN single point (28 atoms, 12 k-points): 25 s on 4 vCPUs (Intel Xeon).", "r²SCAN single point (28 atoms, 60 k-points): 38 s on 16 vCPUs (Intel Xeon).", "r²SCAN single point with band energies, 3 runs (28 atoms, 12 k-points): from 23 s (bands at 26 k-points) to 33 s (bands at 27 k-points) on 16 vCPUs (Intel Xeon), summing to 85 s.", "r²SCAN+SOC single point with band energies (28 atoms, 12 k-points, with a search for the band edges over many further k-points): 23 s on 16 vCPUs (AMD EPYC).", "Together these used 72 vCPU-minutes.", "Of these, the runs added for a study of the band edges with spin–orbit coupling (methods run: r²SCAN, r²SCAN+SOC) used 41 vCPU-minutes.", "A calculation may also rest on runs that weren't added for it."]}}